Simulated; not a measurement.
{"formula": "Ru3Ga2Ge", "space_group": "Cmmm", "property": "orbital make-up of the electronic states", "method": {"name": "r²SCAN, with Löwdin's projections of the states", "program": "our DFT code", "known_error": "In our tests on 61 crystals, our DFT code and VASP agreed within 0.05 eV on a centre and 1 point on a share nine times in ten, but another choice of orbitals often changes a share by 10 to 60% of itself, and typically moves a centre by 0.1 eV, or by 0.3 for an early metal's d and 0.7 for a metal's p."}, "notes": ["Our DFT code projects the states on free atoms' orbitals, made orthogonal by Löwdin's method, and our own script averages over energy, so counts and shares are approximate.", "A shell's centre is the mean energy of the middle 80% of its filled states, over all its element's atoms, and its marks are the means around their 10% and 90% points. Its count includes its share of the bonds, so a formally empty shell has one too.", "Energies are from the Fermi level, and states are counted down to −12 eV, or −17 for Ga 4s, Ga 4p, Ge 4s and Ge 4p. A shell may have gaps between its marks, so its centre is a mean and needn't be a level. Weight in a distant band can pull a mark far out, and the centre too.", "Densities of states are of both spins, and are converged to about 5%, except beside narrow peaks and in dips. Those at the Fermi level are averaged over about 0.1 eV, so beside a steep edge they take in its tail.", "The rest of the states lies in shells that aren't named, such as most elements' outer s, or in no orbital, as between the atoms. Most metals' empty p shells aren't projected on, so their neighbours' counts and shares take in part of that weight."], "values": {"filled_shells": {"Ru 4d": {"electrons_per_atom": 7.5, "centre_eV": -2.21, "lower_mark_eV": -5.3, "upper_mark_eV": -0.5}, "Ga 4s": {"electrons_per_atom": 1.0, "centre_eV": -7.56, "lower_mark_eV": -9.6, "upper_mark_eV": -4.2}, "Ga 4p": {"electrons_per_atom": 2.0, "centre_eV": -4.15, "lower_mark_eV": -8.6, "upper_mark_eV": -1.2}, "Ge 4s": {"electrons_per_atom": 1.2, "centre_eV": -9.81, "lower_mark_eV": -11.5, "upper_mark_eV": -5.9}, "Ge 4p": {"electrons_per_atom": 2.5, "centre_eV": -4.51, "lower_mark_eV": -7.8, "upper_mark_eV": -1.6}}, "states_at_the_fermi_level_per_eV_per_atom": 0.68, "mean_states_per_eV_per_atom_in_ranges_from_the_fermi_level": {"−1.5 to 0 eV": 1.08, "−0.3 to 0 eV": 0.88, "0 to 0.3 eV": 0.4, "0 to 1.5 eV": 0.24}, "shares_at_the_fermi_level_percent": {"Ru 4d": 87, "Ga 4p": 5, "Ge 4p": 3, "Ga 4s": 2, "Ge 4s": 1, "the rest": 3}, "states_at_the_fermi_level_per_eV_per_atom_of_its_element": {"Ru 4d": 1.19, "Ga 4s": 0.034, "Ga 4p": 0.11, "Ge 4s": 0.033, "Ge 4p": 0.11}}, "structure": {"cell": {"a": 4.242, "b": 12.729, "c": 2.999}, "sites": [["Ru", "2a", 0, 0, 0], ["Ru", "4i", 0, 0.3382, 0], ["Ga", "4j", 0, 0.1701, 0.5], ["Ge", "2c", 0.5, 0, 0.5]], "relaxed_in": "r²SCAN", "starting_structure": "a guess, made by putting other elements into another crystal's structure, and relaxing or resizing it with learned potentials"}, "ground_state": {"method": "r²SCAN", "program": "our DFT code", "energy_above_hull_meV_per_atom": 0, "magnetic_order": "none"}, "notes_on_the_results": {"notes": ["Within 1.5 eV of the Fermi level the density of states, per eV and atom and averaged over about 0.1 eV, is highest (1.34) at −0.85 eV. It stays above half of that from −2.38 to +0.03 eV, which reaches beyond those 1.5 eV. Within 1.5 eV of the Fermi level it is lowest (0.17) at +1.30 eV."]}, "run_times": {"this_property": ["Our DFT code, r²SCAN single point with density of states (6 atoms, 972 k-points, 5,632-point k-mesh for the density of states): 23 s on 16 vCPUs (AMD EPYC)."]}}